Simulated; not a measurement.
{"series": "Interstitials diffusing along the (114)[1-10] symmetric tilt boundary of MoSi2 (C11b)", "what_changes": "the moving element", "about": "These values are gathered from the members' own records, and the series may have further members that aren't given here. A pair of members is compared in the methods that have both. The methods disagree on it if two put it in opposite orders, each by more than any stated margin, and it's otherwise too close to tell if one is within that margin. Signs are counted likewise. A percentage is null where the mean size is within the margin. Agreement between methods doesn't show that they're right.", "quantities": [{"quantity": "migration barrier in the easiest direction, in eV", "methods_and_checks": ["r²SCAN forms and saddles in the DFT code, from a learned potential's search, with the other methods as single points on those structures, scaled to their own lattices. They're at 0 K, with one defect in a small periodic cell. Each migration barrier counts from the lowest state in its own cell, so a boundary that binds the mover can have a higher one than the crystal and still carry more. A migration barrier leaves out the cost of forming the defect. Antisites weren't sought beside a guest, while one of the host's own defects stands for any small group that was found with that atom less or more. Too few measurements could be compared to pass or fail our migration barriers in conducting compounds. The mean error of r²SCAN was 1.56 eV for 3 loosely measured activation energies of guests in films of TiN (205% of their size, with all of ours too high). Such measurements disagree widely, and a film may have open gaps between its grains."], "members": [{"member": "H as an interstitial", "r²SCAN": 0.75, "PBEsol": 0.85, "RPBE": 0.76}, {"member": "B as an interstitial", "note": "For B as an interstitial, at the boundary: its route along [1-10] passes a form with an atom on another element's site, and such routes weren't sought systematically.", "r²SCAN": 1.64, "PBEsol": 1.63, "RPBE": 1.53}, {"member": "N as an interstitial", "r²SCAN": 1.88, "PBEsol": 1.38, "RPBE": 1.52}, {"member": "O as an interstitial", "r²SCAN": 1.69, "PBEsol": 1.59, "RPBE": 1.58}, {"member": "F as an interstitial", "note": "For F as an interstitial, at the boundary: its lowest form also has Si of the clean cell over 0.7 Å from any site, as when the guest pushes an atom aside or takes its place. Its routes don't pass that form, so its barriers assume equilibrium between the forms, and leaving it may take more.", "r²SCAN": 2.02, "PBEsol": 1.83, "RPBE": 1.85}, {"member": "the Si interstitial", "PBEsol": 0.28, "RPBE": 0.29}, {"member": "the Mo interstitial", "note": "For the Mo interstitial, at the boundary: its route along [1-10] passes a form with an atom on another element's site, and such routes weren't sought systematically.", "r²SCAN": 2.38, "PBEsol": 2.3, "RPBE": 2.23}]}, {"quantity": "segregation energy of the lowest state, in eV (negative where it's bound)", "methods_and_checks": ["r²SCAN forms and saddles in the DFT code, from a learned potential's search, with the other methods as single points on those structures, scaled to their own lattices. They're at 0 K, with one defect in a small periodic cell. Each migration barrier counts from the lowest state in its own cell, so a boundary that binds the mover can have a higher one than the crystal and still carry more. A migration barrier leaves out the cost of forming the defect. Antisites weren't sought beside a guest, while one of the host's own defects stands for any small group that was found with that atom less or more. Too few measurements could be compared to pass or fail our migration barriers in conducting compounds. The mean error of r²SCAN was 1.56 eV for 3 loosely measured activation energies of guests in films of TiN (205% of their size, with all of ours too high). Such measurements disagree widely, and a film may have open gaps between its grains. The perfect crystal's energy, from which a segregation energy counts, is corrected to a cell of 432 sites, by a method's own change there, or else by that of r²SCAN (or RPBE, for RPBE+D4). In MoSi2 and WSi2 a defect's energy can converge slowly with the cell's size. So a weak binding's sign may differ at a lower coverage. "], "members": [{"member": "H as an interstitial", "r²SCAN": -0.83, "PBEsol": -0.85, "RPBE": -0.8}, {"member": "B as an interstitial", "note": "For B as an interstitial, at the boundary: its route along [1-10] passes a form with an atom on another element's site, and such routes weren't sought systematically.", "r²SCAN": -1.36, "PBEsol": -1.47, "RPBE": -1.38}, {"member": "N as an interstitial", "r²SCAN": -2.58, "PBEsol": -2.23, "RPBE": -2.24}, {"member": "O as an interstitial", "r²SCAN": -2.77, "PBEsol": -2.48, "RPBE": -2.51}, {"member": "F as an interstitial", "note": "For F as an interstitial, at the boundary: its lowest form also has Si of the clean cell over 0.7 Å from any site, as when the guest pushes an atom aside or takes its place. Its routes don't pass that form, so its barriers assume equilibrium between the forms, and leaving it may take more.", "r²SCAN": -3.27, "PBEsol": -3.26, "RPBE": -3.23}, {"member": "the Si interstitial", "r²SCAN": -3.12, "PBEsol": -3.25, "RPBE": -3.08}, {"member": "the Mo interstitial", "note": "For the Mo interstitial, at the boundary: its route along [1-10] passes a form with an atom on another element's site, and such routes weren't sought systematically.", "r²SCAN": -5.23, "PBEsol": -5.32, "RPBE": -5.01}], "agreement": {"margin": 0.05, "all methods": {"on_each_member's_sign": {"agree": 7, "disagree": 0}, "on_each_pair's_order": {"agree": 20, "disagree": 0}}, "PBEsol against r²SCAN": {"on_each_member's_sign": {"agree": 7, "disagree": 0}, "on_each_pair's_order": {"agree": 20, "disagree": 0}, "mean_difference": 0.0429, "mean_absolute_difference_as_percent_of_the_mean_size": 5.2, "mean_absolute_difference_in_changes_between_members_as_percent_of_their_mean_size": 13.3}, "RPBE against r²SCAN": {"on_each_member's_sign": {"agree": 7, "disagree": 0}, "on_each_pair's_order": {"agree": 21, "disagree": 0}, "mean_difference": 0.13, "mean_absolute_difference_as_percent_of_the_mean_size": 5.0, "mean_absolute_difference_in_changes_between_members_as_percent_of_their_mean_size": 9.8}}}, {"quantity": "migration barrier in the easiest direction less the perfect crystal's, in eV", "methods_and_checks": ["r²SCAN forms and saddles in the DFT code, from a learned potential's search, with the other methods as single points on those structures, scaled to their own lattices. They're at 0 K, with one defect in a small periodic cell. Each migration barrier counts from the lowest state in its own cell, so a boundary that binds the mover can have a higher one than the crystal and still carry more. A migration barrier leaves out the cost of forming the defect. Antisites weren't sought beside a guest, while one of the host's own defects stands for any small group that was found with that atom less or more. Too few measurements could be compared to pass or fail our migration barriers in conducting compounds. The mean error of r²SCAN was 1.56 eV for 3 loosely measured activation energies of guests in films of TiN (205% of their size, with all of ours too high). Such measurements disagree widely, and a film may have open gaps between its grains."], "members": [{"member": "H as an interstitial", "r²SCAN": 0.39, "PBEsol": 0.43, "RPBE": 0.4}, {"member": "B as an interstitial", "note": "For B as an interstitial, at the boundary: its route along [1-10] passes a form with an atom on another element's site, and such routes weren't sought systematically."}, {"member": "N as an interstitial", "r²SCAN": 0.92, "PBEsol": 0.44, "RPBE": 0.65}, {"member": "O as an interstitial", "r²SCAN": 0.83, "PBEsol": 0.72, "RPBE": 0.77}, {"member": "F as an interstitial", "note": "For F as an interstitial, at the boundary: its lowest form also has Si of the clean cell over 0.7 Å from any site, as when the guest pushes an atom aside or takes its place. Its routes don't pass that form, so its barriers assume equilibrium between the forms, and leaving it may take more.", "r²SCAN": 1.55, "PBEsol": 1.59, "RPBE": 1.56}, {"member": "the Si interstitial", "r²SCAN": -0.1, "PBEsol": -0.13, "RPBE": -0.09}, {"member": "the Mo interstitial", "note": "For the Mo interstitial, at the boundary: its route along [1-10] passes a form with an atom on another element's site, and such routes weren't sought systematically."}]}, {"quantity": "activation energy of that mover's dilute flux in the easiest direction less the perfect crystal's, in eV (with the segregation energy counted)", "methods_and_checks": ["r²SCAN forms and saddles in the DFT code, from a learned potential's search, with the other methods as single points on those structures, scaled to their own lattices. They're at 0 K, with one defect in a small periodic cell. Each migration barrier counts from the lowest state in its own cell, so a boundary that binds the mover can have a higher one than the crystal and still carry more. A migration barrier leaves out the cost of forming the defect. Antisites weren't sought beside a guest, while one of the host's own defects stands for any small group that was found with that atom less or more. Too few measurements could be compared to pass or fail our migration barriers in conducting compounds. The mean error of r²SCAN was 1.56 eV for 3 loosely measured activation energies of guests in films of TiN (205% of their size, with all of ours too high). Such measurements disagree widely, and a film may have open gaps between its grains. The perfect crystal's energy, from which a segregation energy counts, is corrected to a cell of 432 sites, by a method's own change there, or else by that of r²SCAN (or RPBE, for RPBE+D4). In MoSi2 and WSi2 a defect's energy can converge slowly with the cell's size. So a weak binding's sign may differ at a lower coverage. "], "members": [{"member": "H as an interstitial", "r²SCAN": -0.44, "PBEsol": -0.43, "RPBE": -0.41}, {"member": "B as an interstitial", "note": "For B as an interstitial, at the boundary: its route along [1-10] passes a form with an atom on another element's site, and such routes weren't sought systematically.", "r²SCAN": -1.87, "PBEsol": -1.79, "RPBE": -1.64}, {"member": "N as an interstitial", "r²SCAN": -1.66, "PBEsol": -1.8, "RPBE": -1.59}, {"member": "O as an interstitial", "r²SCAN": -1.94, "PBEsol": -1.76, "RPBE": -1.74}, {"member": "F as an interstitial", "note": "For F as an interstitial, at the boundary: its lowest form also has Si of the clean cell over 0.7 Å from any site, as when the guest pushes an atom aside or takes its place. Its routes don't pass that form, so its barriers assume equilibrium between the forms, and leaving it may take more.", "r²SCAN": -1.72, "PBEsol": -1.67, "RPBE": -1.67}, {"member": "the Si interstitial", "r²SCAN": -3.21, "PBEsol": -3.39, "RPBE": -3.17}, {"member": "the Mo interstitial", "note": "For the Mo interstitial, at the boundary: its route along [1-10] passes a form with an atom on another element's site, and such routes weren't sought systematically.", "r²SCAN": -4.23, "PBEsol": -4.25, "RPBE": -4.04}], "agreement": {"margin": 0.05, "all methods": {"on_each_member's_sign": {"agree": 7, "disagree": 0}, "on_each_pair's_order": {"agree": 16, "too_close_to_tell": 4}}, "PBEsol against r²SCAN": {"on_each_member's_sign": {"agree": 7, "disagree": 0}, "on_each_pair's_order": {"agree": 17, "too_close_to_tell": 3}, "mean_difference": -0.00286, "mean_absolute_difference_as_percent_of_the_mean_size": 4.4, "mean_absolute_difference_in_changes_between_members_as_percent_of_their_mean_size": 10.8}, "RPBE against r²SCAN": {"on_each_member's_sign": {"agree": 7, "disagree": 0}, "on_each_pair's_order": {"agree": 19, "disagree": 0, "too_close_to_tell": 2}, "mean_difference": 0.116, "mean_absolute_difference_as_percent_of_the_mean_size": 5.4, "mean_absolute_difference_in_changes_between_members_as_percent_of_their_mean_size": 7.2}}}]}